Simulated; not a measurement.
{"formula": "Zr2O(AsO4)2", "space_group": "Cmce", "property": "elastic stiffness", "method": {"name": "r²SCAN, from the stresses under strains of about 1% with the atoms relaxed, at 0 K", "program": "dft", "known_error": "In our tests of r²SCAN on semiconductors and insulators without moments, the bulk modulus was typically 6% from the measured one (167 crystals), and the shear modulus 4%, mostly too high (57)."}, "notes": ["The constants are the independent ones, in Voigt's notation, with x along a and y in the plane of a and b.", "The first three moduli are a polycrystal's, as Hill's means of Reuss's and Voigt's bounds, and they give the sound speeds and the Debye temperature. The hydrostatic bulk modulus is a single crystal's, in the limit of zero pressure. The minimum conductivity is Cahill's estimate of what vibrations alone would carry in the same solid fully disordered, at high temperature, and isn't the crystal's.", "An elastically stable crystal can still have unstable vibrations.", "The remaining notes are on the crystal's structure and ground state.", "The gap in r²SCAN is typically 20 to 30% too narrow, by our tests."], "values": {"bulk_modulus_GPa": 139, "shear_modulus_GPa": 55.0, "young_modulus_GPa": 146, "poisson_ratio": 0.33, "elastically_stable": true, "elastic_constants_GPa": {"C11": 230, "C12": 56.0, "C13": 62.4, "C22": 264, "C23": 141, "C33": 259, "C44": 44.3, "C55": 46.9, "C66": 37.2}, "density_g_per_cm3": 4.22, "hydrostatic_bulk_modulus_GPa": 137, "bulk_modulus_bounds_GPa": [137, 141], "shear_modulus_bounds_GPa": [51.4, 58.6], "universal_anisotropy_index": 0.73, "bulk_over_shear_modulus": 2.53, "young_moduli_along_x_y_z_GPa": [212, 185, 179], "linear_compressibilities_along_x_y_z_per_TPa": [3.32, 2.04, 1.95], "longitudinal_sound_speed_km_per_s": 7.09, "transverse_sound_speed_km_per_s": 3.61, "mean_sound_speed_km_per_s": 4.04, "debye_temperature_K": 495, "minimum_lattice_thermal_conductivity_W_per_m_K": 1.3}, "structure": {"cell": {"a": 6.774, "b": 8.989, "c": 12.305}, "sites": [["Zr", "8f", 0, 0.2017, 0.0574], ["As", "8f", 0, 0.1012, 0.3503], ["O", "4a", 0, 0, 0], ["O", "8f", 0, 0.0777, 0.6198], ["O", "8f", 0, 0.1259, 0.2173], ["O", "16g", 0.1808, 0.1968, 0.4174]], "relaxed_in": "r²SCAN", "starting_structure": "a guess, made by putting other elements into another crystal's structure, and relaxing or resizing it with learned potentials"}, "ground_state": {"method": "r²SCAN", "program": "dft", "energy_above_hull_meV_per_atom": 8, "magnetic_order": "none"}, "notes_on_the_results": {"notes": ["The remaining notes are on the crystal's structure and ground state.", "The crystal lies 8 meV per atom above another structure of this formula, one built by analogy with a form of Zr₂P₂O₉, in space group C2/m."]}, "run_times": {"this_property": ["r²SCAN relaxation in a fixed cell for the elastic constants, 7 runs (26 atoms, 75 k-points): from 10 s (3 steps) to 45 s (6 steps) on 16 vCPUs, summing to 3.1 min."]}}